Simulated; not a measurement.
{"series": "Adsorption of the radicals CH3, NH2, OH and F on GaN(0001), with OH on three in four of the top Ga atoms and H₂O on the rest", "what_changes": "the element", "about": "These values are gathered from the members' own records, and the series may have further members that aren't given here. A pair of members is compared in the methods that have both. The methods disagree on it if two put it in opposite orders, each by more than any stated margin, and it's otherwise too close to tell if one is within that margin. Signs are counted likewise. A percentage is null where the mean size is within the margin. Agreement between methods doesn't show that they're right.", "quantities": [{"quantity": "adsorption energy, in eV", "methods_and_checks": ["Plane-wave PAW DFT, with one adsorbate in a periodic slab's cell. A learned potential proposed the poses, r²SCAN+rVV10 relaxed the best, and the other functionals took its lowest structure, which they relaxed again on metals and left as it was elsewhere, so another form may be lower in them. Each value is for the lowest structure found in which the adsorbate stays whole, counted from the clean slab and the free adsorbate, and is negative for binding. A member that reacted in every start, or in effect in its lowest structure, is missing. Reactions weren't searched for and no barrier was calculated, so a member with no remark on a lower product may be only metastable too. Members can also differ in their cell, as each one's coverage shows, and unlike surfaces in their slab's thickness and in how fully they're ended."], "members": [{"member": "NH2", "note": "1.0 per nm²; hydrogen-bonded; counted from a metastable form of the clean slab; its class is unchecked against measurements", "r²SCAN+rVV10": -0.38, "rev-vdW-DF2": -0.38, "RPBE-D3": -0.32, "HSE06-D3": -0.33, "ωB97M-V": -0.27}, {"member": "OH", "note": "1.0 per nm²; O bonded to the surface's Ga at 2.02 Å, with 2 O–H bonds of the slab opened, reaching below the outermost atoms; counted from a metastable form of the clean slab; this state may have a partly filled band, so its energy may depend more than usual on the coverage; the search also met a lower product of a reaction, at -0.79 eV in r²SCAN+rVV10; its class is unchecked against measurements; its own record has a doubt", "r²SCAN+rVV10": -0.68, "rev-vdW-DF2": -0.94, "RPBE-D3": -0.51, "HSE06-D3": 0.1}, {"member": "F", "note": "1.0 per nm²; F bonded to the surface's Ga at 1.88 Å, hydrogen-bonded, with 1 Ga–N bond of the slab opened; counted from a metastable form of the clean slab; its class is unchecked against measurements", "r²SCAN+rVV10": -1.99, "rev-vdW-DF2": -1.98, "RPBE-D3": -1.47, "HSE06-D3": -1.5, "ωB97M-V": -1.53}], "agreement": {"margin": 0.05, "all methods": {"on_each_member's_sign": {"agree": 2, "disagree": 1}, "on_each_pair's_order": {"agree": 2, "disagree": 1}}, "rev-vdW-DF2 against r²SCAN+rVV10": {"on_each_member's_sign": {"agree": 3, "disagree": 0}, "on_each_pair's_order": {"agree": 3, "disagree": 0}, "mean_difference": -0.0833, "mean_absolute_difference_as_percent_of_the_mean_size": 8.9, "mean_absolute_difference_in_changes_between_members_as_percent_of_their_mean_size": 16.8}, "RPBE-D3 against r²SCAN+rVV10": {"on_each_member's_sign": {"agree": 3, "disagree": 0}, "on_each_pair's_order": {"agree": 3, "disagree": 0}, "mean_difference": 0.25, "mean_absolute_difference_as_percent_of_the_mean_size": 24.6, "mean_absolute_difference_in_changes_between_members_as_percent_of_their_mean_size": 28.6}, "HSE06-D3 against r²SCAN+rVV10": {"on_each_member's_sign": {"agree": 2, "disagree": 1}, "on_each_pair's_order": {"agree": 2, "disagree": 1}, "mean_difference": 0.44, "mean_absolute_difference_as_percent_of_the_mean_size": 43.3, "mean_absolute_difference_in_changes_between_members_as_percent_of_their_mean_size": 45.3}, "ωB97M-V against r²SCAN+rVV10": {"on_each_member's_sign": {"agree": 2, "disagree": 0}, "on_each_pair's_order": {"agree": 1, "disagree": 0}, "mean_difference": 0.285, "mean_absolute_difference_as_percent_of_the_mean_size": 24.1, "mean_absolute_difference_in_changes_between_members_as_percent_of_their_mean_size": 21.7}}}]}